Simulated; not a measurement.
{"material": "Pm-3m MgAg(110) on F-43m SiGe(110)", "family": "metals on semiconductors and insulators", "design": {"substrate": "SiGe", "film": "MgAg", "fit": 1}, "method": "One abrupt interface between two stoichiometric slabs in vacuum, at 0 K, with the film strained to the substrate. Indices are on the axes of each space group's standard setting. Each crystal was relaxed beforehand in r²SCAN+rVV10 in VASP. The learned potential PET-MAD ranked its faces and endings, and with D3 chose the arrangement, and but for magnetic metals and some other magnets set the film's thinning and inner displacements and each slab's far face, which DFT holds as they are. r²SCAN+rVV10 in our DFT code (PAW, 480 eV, dipole correction) relaxed up to 6 Å on each side of the interface, and the same atoms of each slab alone, for up to three pairs of endings. The values are those of the pair with the highest work of separation less the cost of its two cuts, which is the potential's less what the bare slabs gain in DFT. Band edges are those of the unstrained bulk crystals in HSE06, plus any spin–orbit shift from r²SCAN in VASP, lined up by the atoms' potentials in each slab's middle, and followed to the interface along any field there.", "check_against_measurements": {"summary": "The barriers were compared with published measurements on 249 pairs, whatever face was measured and with a pair's two barriers related by its measured gap, and were 0.45 eV off for electrons and 0.53 for holes (root mean square), with the largest misses on wide gaps. Their differences between two substrates under one metal beat predicting none, though for electrons only narrowly without the gaps of over 5 eV, but those between two metals on one substrate didn't: they were 0.44 eV off against 0.38, though 70% of those measured at 0.2 eV or more had the right sign. The works were compared with those of 62 pairs, mostly from liquid drops on ceramics or glass and then raised by 28% (the median by which the solid metals' calculated surface energies exceed their liquids' measured surface tensions), and were 0.76 J/m² too high on average, most of all on nitrides, SiC and diamond, and their differences were worse than predicting none (1.04 against 0.54 J/m²). The dipole is unchecked. Where two metals' barriers were calculated to differ by 0.65 eV or more, the measured difference was typically a third of that, so a ranking of metals is the calculation's, and may not hold in real contacts. The 25 electron barriers that were calculated at 0.6 eV or less, with 1.5 eV or more for holes, were 0.5 eV too low on average. About a fifth of the library was added after this comparison: most of its magnets, ordered alloys and semimetals, every crystal of over 24 atoms, and those with Pr, Nd or a noble gas. Eleven electron barriers with those metals, seven of them Cr's, were then 0.77 eV off, or 0.43 without Cr on BN, which was 2.2 eV too low. Three more were stopped unfinished.", "properties": {"electron barrier": {"bar": "missed, with an error in a change of substrate of 0.63 eV, against a bar of 0.40 and 1.31 for predicting no change", "least_change_taken_as_resolved": "0.65 eV"}, "hole barrier": {"bar": "missed, with an error in a change of substrate of 0.80 eV, against a bar of 0.40 and 1.71 for predicting no change", "least_change_taken_as_resolved": "0.8 eV"}}, "failed": {"a barrier's change between two metals on one substrate": "an error of 0.44 eV, against a bar of 0.40 and 0.38 for predicting no change", "work of separation": "an error in a change of 1.04 J/m², against a bar of 0.45 and 0.54 for predicting no change"}}, "known_limit": "Against measurements of liquid metals on crystals with a gap, this method's works of separation did worse than predicting no change. They are those of ideal, clean faces, and can be many times the measured ones, above all on diamond, SiC and nitrides. Our DFT code often warns that a k-mesh, which is shifted off Γ, lacks the crystal's symmetry. For 107 bulk crystals with that warning, the HSE06 gaps were within 0.1 eV of VASP's. Its effect on the slabs is untested.", "warnings": ["Nothing tests how far the two crystals would react in time, or whether this interface could be grown. Other faces, endings or oxygen contents can give very different values."], "caution": "Some of these results are doubtful; see the notes after them.", "substrate": {"formula": "SiGe", "space_group": "F-43m", "lattice_lengths_A": [5.53, 5.53, 5.53], "face": "(110)", "cells_in_the_ending": 1, "outer_planes_before_relaxing": "SiGe, SiGe at 2.0 Å", "on_the_relaxed_bare_face": "each element's outermost atom lies at a depth of 0.0 Å for Ge and 0.8 Å for Si", "hse06_gap_eV": 1.01, "r2scan_rvv10_gap_without_spin_orbit_coupling_eV": 0.72, "spin_orbit_coupling_included": true, "bare_ionisation_energy_eV": 5.18, "bare_electron_affinity_eV": 4.17}, "film": {"formula": "MgAg", "space_group": "Pm-3m", "lattice_lengths_A": [3.286, 3.286, 3.286], "face": "(110)", "cells_in_the_ending": 1, "outer_planes_before_relaxing": "MgAg, MgAg at 2.3 Å", "on_the_relaxed_bare_face": "each element's outermost atom lies at a depth of 0.0 Å for Mg and 0.3 Å for Ag", "note": "The lattice lengths are the unstrained crystal's, and the bare levels the strained film's.", "bare_work_function_eV": 4.17}, "fit": "3 cells of MgAg(110) on 2 of SiGe(110), with [1-11] along [001], in 43.3 Å² and 82 atoms; the film is strained by −2.8% and −2.8% in the plane and +1.8% along its normal", "values": {"electron_barrier_eV": 0.73, "hole_barrier_eV": 0.28, "work_of_separation_J_per_m2": 2.0, "shortest_distance_across_A": 2.57, "interface_dipole_eV": -0.74}, "standard_errors": {}, "definitions": {"electron_barrier_eV": "The substrate's conduction edge less the Fermi level.", "hole_barrier_eV": "The Fermi level less the substrate's valence edge.", "work_of_separation_J_per_m2": "The energy to part the interface into two relaxed slabs, with the film still strained.", "shortest_distance_across_A": "The shortest distance between an atom of the substrate and one of the film.", "interface_dipole_eV": "How far joining raises the film's levels against the substrate's, from where a common vacuum level puts them."}, "search": ["the learned potential PET-MAD, with D3's dispersion, relaxed 32 placings, and has a work of separation of 2.18 J/m² for this one", "SiGe ends, before relaxing and in one cell of its face, in SiGe, SiGe at 2.0 Å", "MgAg ends, before relaxing and in one cell of its face, in MgAg, MgAg at 2.3 Å", "the far face of SiGe, away from the interface, is capped with hydrogen, which the count of atoms includes"], "other_endings": [], "bonding": "shortest distance across 2.57 Å (Ag–Si, the film's atom first); contacts within 1.17 times their covalent radii and 0.7 Å of both atoms' shortest: Ag–Si 4.6 per nm² at 2.57–2.77 Å, Ag–Ge 4.6 per nm² at 2.65–2.83 Å, Mg–Si 6.9 per nm² at 2.79–2.87 Å, Mg–Ge 6.9 per nm² at 2.79–2.90 Å", "structure": {"cell_A": [[0.0, 5.53, 0.0], [-7.821, 0.0, 0.0], [0.0, 0.0, 48.0]], "symbols": "Ge Si Ge Si Ge Si Ge Si Ge Si Ge Si Ge Si Ge Si Ge Si Ge Si Ge Si Ge Si H H Ge Si Ge Si Ge Si Ge Si Ge Si Ge Si Ge Si Ge Si Ge Si Ge Si Ge Si Ge Si H H Mg Ag Mg Ag Mg Ag Mg Ag Mg Ag Mg Ag Mg Ag Mg Ag Mg Ag Mg Ag Mg Ag Mg Ag Mg Ag Mg Ag Mg Ag", "substrate_atoms": 52, "positions_from_the_learned_potential_A": [[-1.95, 2.75, 7.99], [-7.81, 1.4, 7.97], [-3.9, 0.0, 9.91], [-1.95, 4.15, 9.91], [-1.95, 2.77, 11.86], [-3.91, 1.38, 11.86], [-3.91, 0.0, 13.82], [-1.96, 4.15, 13.82], [-1.96, 2.77, 15.77], [-3.91, 1.38, 15.77], [-3.91, 5.53, 17.73], [-1.96, 4.15, 17.73], [-1.96, 2.77, 19.68], [-3.91, 1.38, 19.68], [-3.91, 0.0, 21.64], [-1.96, 4.15, 21.64], [-1.96, 2.77, 23.59], [-3.91, 1.38, 23.59], [-3.91, 0.0, 25.55], [-1.96, 4.15, 25.55], [-1.96, 2.75, 27.5], [-3.92, 1.38, 27.52], [-3.92, 0.04, 29.49], [-1.94, 4.11, 29.47], [-1.95, 3.64, 6.73], [-7.81, 0.52, 6.76], [-5.86, 2.75, 7.99], [-3.9, 1.4, 7.97], [-7.81, 0.0, 9.91], [-5.86, 4.15, 9.91], [-5.86, 2.77, 11.86], [-7.82, 1.38, 11.86], [0.0, 0.0, 13.82], [-5.87, 4.15, 13.82], [-5.87, 2.77, 15.77], [0.0, 1.38, 15.77], [0.0, 5.53, 17.73], [-5.87, 4.15, 17.73], [-5.87, 2.77, 19.68], [0.0, 1.38, 19.68], [0.0, 0.0, 21.64], [-5.87, 4.15, 21.64], [-5.87, 2.77, 23.59], [0.0, 1.38, 23.59], [-0.0, 5.52, 25.54], [-5.87, 4.14, 25.56], [-5.87, 2.75, 27.51], [-0.01, 1.39, 27.47], [-0.01, 0.03, 29.42], [-5.89, 4.04, 29.54], [-5.86, 3.64, 6.73], [-3.9, 0.52, 6.76], [-6.2, 0.22, 41.27], [-6.19, 2.99, 40.96], [-4.9, 2.06, 38.7], [-7.5, 1.14, 38.82], [-6.2, 0.22, 36.41], [-6.2, 2.98, 36.41], [-4.9, 2.06, 34.11], [-7.54, 1.2, 33.89], [-6.15, 0.35, 31.61], [-6.24, 3.08, 31.87], [-0.98, 2.07, 41.27], [-0.98, 4.83, 40.96], [-7.5, 3.9, 38.7], [-2.29, 2.98, 38.82], [-0.99, 2.06, 36.41], [-0.99, 4.83, 36.41], [-7.5, 3.94, 34.16], [-2.26, 2.91, 33.9], [-0.98, 2.06, 31.27], [-0.99, 4.81, 31.92], [-3.59, 3.91, 41.27], [-3.59, 1.15, 40.96], [-2.29, 0.22, 38.7], [-4.9, 4.83, 38.82], [-3.59, 3.9, 36.41], [-3.59, 1.14, 36.41], [-2.3, 0.18, 34.16], [-4.9, 4.83, 33.99], [-3.64, 3.79, 31.62], [-3.54, 1.07, 31.89]], "relaxed_positions_A": [[-1.95, 2.75, 7.99], [-7.81, 1.4, 7.97], [-3.9, 0.0, 9.91], [-1.95, 4.15, 9.91], [-1.95, 2.77, 11.86], [-3.91, 1.38, 11.86], [-3.91, 0.0, 13.82], [-1.96, 4.15, 13.82], [-1.96, 2.77, 15.77], [-3.91, 1.38, 15.77], [-3.91, 5.53, 17.73], [-1.96, 4.15, 17.73], [-1.96, 2.77, 19.68], [-3.91, 1.38, 19.68], [-3.91, 0.0, 21.64], [-1.96, 4.15, 21.64], [-1.96, 2.77, 23.59], [-3.91, 1.38, 23.59], [-3.91, 0.0, 25.55], [-1.96, 4.15, 25.54], [-1.96, 2.75, 27.48], [-3.91, 1.38, 27.52], [-3.91, 0.04, 29.51], [-1.93, 4.1, 29.45], [-1.95, 3.64, 6.73], [-7.81, 0.52, 6.76], [-5.86, 2.75, 7.99], [-3.9, 1.4, 7.97], [-7.81, 0.0, 9.91], [-5.86, 4.15, 9.91], [-5.86, 2.77, 11.86], [-7.82, 1.38, 11.86], [0.0, 0.0, 13.82], [-5.87, 4.15, 13.82], [-5.87, 2.77, 15.77], [0.0, 1.38, 15.77], [0.0, 5.53, 17.73], [-5.87, 4.15, 17.73], [-5.87, 2.77, 19.68], [0.0, 1.38, 19.68], [0.0, 0.0, 21.64], [-5.87, 4.15, 21.64], [-5.87, 2.77, 23.59], [0.0, 1.38, 23.59], [0.0, 5.52, 25.53], [-5.86, 4.14, 25.56], [-5.87, 2.76, 27.52], [0.0, 1.39, 27.46], [-0.01, 0.05, 29.42], [-5.89, 4.07, 29.54], [-5.86, 3.64, 6.73], [-3.9, 0.52, 6.76], [-6.2, 0.23, 41.35], [-6.2, 3.0, 41.04], [-4.9, 2.07, 38.79], [-7.51, 1.15, 38.91], [-6.2, 0.22, 36.5], [-6.2, 2.99, 36.5], [-4.91, 2.07, 34.15], [-7.54, 1.22, 33.88], [-6.14, 0.39, 31.61], [-6.27, 3.12, 31.9], [-0.98, 2.07, 41.35], [-0.98, 4.84, 41.04], [-7.5, 3.91, 38.79], [-2.29, 2.99, 38.91], [-0.99, 2.07, 36.5], [-0.99, 4.83, 36.5], [-7.5, 3.95, 34.21], [-2.26, 2.91, 33.9], [-0.99, 2.07, 31.25], [-1.0, 4.83, 31.96], [-3.59, 3.92, 41.35], [-3.59, 1.15, 41.04], [-2.29, 0.22, 38.79], [-4.9, 4.83, 38.91], [-3.6, 3.91, 36.5], [-3.6, 1.14, 36.5], [-2.29, 0.18, 34.22], [-4.9, 4.83, 34.04], [-3.65, 3.75, 31.61], [-3.51, 1.03, 31.94]], "largest_force_eV_per_A": 0.013}, "notes_on_the_results": {"warnings": ["Alone, the slab of SiGe has states deep in its gap, as a face that isn't fully reconstructed does. Its bare levels, the dipole and the work may therefore be far from a real surface's, and so may the line-up where the crystals hardly bond."]}, "run_times": ["structure search with the learned potential PET-MAD and D3 (82 atoms): 145 s on 16 vCPUs (Intel Xeon).", "r²SCAN+rVV10 potentials and edges of a bulk crystal in our DFT code (2 atoms): 3 s on 16 vCPUs (AMD EPYC).", "HSE06 band edges of a bulk crystal in our DFT code (2 atoms): 4 s on 16 vCPUs (AMD EPYC).", "r²SCAN+rVV10 relaxation of a slab in our DFT code, 3 runs (30 to 82 atoms): 42 to 303 s each on 16 vCPUs (Intel Xeon).", "r²SCAN+rVV10 single point of a slab in our DFT code, 3 runs (30 to 82 atoms): 40 to 203 s each on 16 vCPUs (Intel Xeon)."]}